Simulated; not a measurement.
{"material": "P6₃/mmc MnSb(10-10) on Cmcm Sr₂Ta₂O₇(010)", "family": "metals on semiconductors and insulators", "design": {"substrate": "Sr2Ta2O7", "film": "MnSb", "fit": 1}, "method": "One abrupt interface between two stoichiometric slabs in vacuum, at 0 K, with the film strained to the substrate. Indices are on the axes of each space group's standard setting. Each crystal was relaxed beforehand in r²SCAN+rVV10 in VASP. The learned potential PET-MAD ranked its faces and endings, and with D3 chose the arrangement, and but for magnetic metals and some other magnets set the film's thinning and inner displacements and each slab's far face, which DFT holds as they are. r²SCAN+rVV10 in our DFT code (PAW, 480 eV, dipole correction) relaxed up to 6 Å on each side of the interface, and the same atoms of each slab alone, for up to three pairs of endings. The values are those of the pair with the highest work of separation less the cost of its two cuts, which is the potential's less what the bare slabs gain in DFT. Band edges are those of the unstrained bulk crystals in HSE06, plus any spin–orbit shift from r²SCAN in VASP, lined up by the atoms' potentials in each slab's middle, and followed to the interface along any field there.", "check_against_measurements": {"summary": "The barriers were compared with published measurements on 249 pairs, whatever face was measured and with a pair's two barriers related by its measured gap, and were 0.45 eV off for electrons and 0.53 for holes (root mean square), with the largest misses on wide gaps. Their differences between two substrates under one metal beat predicting none, though for electrons only narrowly without the gaps of over 5 eV, but those between two metals on one substrate didn't: they were 0.44 eV off against 0.38, though 70% of those measured at 0.2 eV or more had the right sign. The works were compared with those of 62 pairs, mostly from liquid drops on ceramics or glass and then raised by 28% (the median by which the solid metals' calculated surface energies exceed their liquids' measured surface tensions), and were 0.76 J/m² too high on average, most of all on nitrides, SiC and diamond, and their differences were worse than predicting none (1.04 against 0.54 J/m²). The dipole is unchecked. Where two metals' barriers were calculated to differ by 0.65 eV or more, the measured difference was typically a third of that, so a ranking of metals is the calculation's, and may not hold in real contacts. The 25 electron barriers that were calculated at 0.6 eV or less, with 1.5 eV or more for holes, were 0.5 eV too low on average. About a fifth of the library was added after this comparison: most of its magnets, ordered alloys and semimetals, every crystal of over 24 atoms, and those with Pr, Nd or a noble gas. Eleven electron barriers with those metals, seven of them Cr's, were then 0.77 eV off, or 0.43 without Cr on BN, which was 2.2 eV too low. Three more were stopped unfinished.", "properties": {"electron barrier": {"bar": "missed, with an error in a change of substrate of 0.63 eV, against a bar of 0.40 and 1.31 for predicting no change", "least_change_taken_as_resolved": "0.65 eV"}, "hole barrier": {"bar": "missed, with an error in a change of substrate of 0.80 eV, against a bar of 0.40 and 1.71 for predicting no change", "least_change_taken_as_resolved": "0.8 eV"}}, "failed": {"a barrier's change between two metals on one substrate": "an error of 0.44 eV, against a bar of 0.40 and 0.38 for predicting no change", "work of separation": "an error in a change of 1.04 J/m², against a bar of 0.45 and 0.54 for predicting no change"}}, "known_limit": "Against measurements of liquid metals on crystals with a gap, this method's works of separation did worse than predicting no change. They are those of ideal, clean faces, and can be many times the measured ones, above all on diamond, SiC and nitrides. Our DFT code often warns that a k-mesh, which is shifted off Γ, lacks the crystal's symmetry. For 107 bulk crystals with that warning, the HSE06 gaps were within 0.1 eV of VASP's. Its effect on the slabs is untested.", "warnings": ["r²SCAN often makes a magnetic metal's moments too large, as it may MnSb's.", "Nothing tests how far the two crystals would react in time, or whether this interface could be grown. Other faces, endings or oxygen contents can give very different values."], "substrate": {"formula": "Sr2Ta2O7", "space_group": "Cmcm", "lattice_lengths_A": [3.955, 27.185, 5.689], "face": "(010)", "cells_in_the_ending": 1, "outer_planes_before_relaxing": "SrO₂, TaO at 1.6 Å", "on_the_relaxed_bare_face": "each element's outermost atom lies at a depth of 0.0 Å for O, 0.5 Å for Sr and 1.2 Å for Ta", "hse06_gap_eV": 4.36, "r2scan_rvv10_gap_without_spin_orbit_coupling_eV": 3.43, "spin_orbit_coupling_included": true, "bare_ionisation_energy_eV": 7.56, "bare_electron_affinity_eV": 3.21}, "film": {"formula": "MnSb", "space_group": "P6_3/mmc", "lattice_lengths_A": [4.125, 4.125, 5.763], "face": "(10-10)", "cells_in_the_ending": 1, "outer_planes_before_relaxing": "Sb, Mn₂ at 1.2 Å, Sb at 2.4 Å", "on_the_relaxed_bare_face": "each element's outermost atom lies at a depth of 0.0 Å for Sb and 1.3 Å for Mn", "note": "The lattice lengths are the unstrained crystal's, and the bare levels the strained film's.", "bare_work_function_eV": 4.69}, "fit": "1 cell of MnSb(10-10) on 1 of Sr₂Ta₂O₇(010), with [1-210] along [100], in 22.5 Å² and 60 atoms; the film is strained by −1.3% and −4.1% in the plane and +3.0% along its normal", "values": {"electron_barrier_eV": 1.43, "hole_barrier_eV": 2.92, "work_of_separation_J_per_m2": 0.36, "shortest_distance_across_A": 3.51, "interface_dipole_eV": 0.06}, "standard_errors": {}, "definitions": {"electron_barrier_eV": "The substrate's conduction edge less the Fermi level.", "hole_barrier_eV": "The Fermi level less the substrate's valence edge.", "work_of_separation_J_per_m2": "The energy to part the interface into two relaxed slabs, with the film still strained.", "shortest_distance_across_A": "The shortest distance between an atom of the substrate and one of the film.", "interface_dipole_eV": "How far joining raises the film's levels against the substrate's, from where a common vacuum level puts them."}, "search": ["the learned potential PET-MAD, with D3's dispersion, relaxed 32 placings, and has a work of separation of 0.45 J/m² for this one", "Sr₂Ta₂O₇ ends, before relaxing and in one cell of its face, in SrO₂, TaO at 1.6 Å", "MnSb ends, before relaxing and in one cell of its face, in Sb, Mn₂ at 1.2 Å, Sb at 2.4 Å", "the potential has no spin, and was given V in place of Mn", "in the search, magnetic MnSb kept its bulk's structure throughout"], "other_endings": [], "bonding": "shortest distance across 3.51 Å (Sb–O, the film's atom first); contacts within 1.17 times their covalent radii and 0.7 Å of both atoms' shortest: none", "magnetism": ["bulk MnSb is ferromagnetic, with 3.8 µB on Mn and 3.7 µB for each formula unit, which came lowest from 6 collinear starts in VASP's r²SCAN before it was relaxed, by 80 meV for each magnetic atom; longer and non-collinear orders weren't tried, and the real crystal's may differ", "in our DFT code's spheres, which differ from VASP's, its magnetic atoms nearest the interface have 3.8 to 3.9 µB on Mn, against 3.9 µB on Mn at the bare face; inside the slab they have 3.7 µB on Mn", "with spins started as in the bulk, the joined cell has 29.1 µB, and its parts 29.1"], "moments_of_the_structures_atoms_bohr_magnetons": [0.0, -0.0, 0.0, -0.0, 0.0, 0.0, 0.0, -0.0, -0.0, -0.0, 0.0, 0.0, 0.0, -0.0, -0.0, 0.0, 0.0, -0.0, 0.0, -0.0, -0.0, 0.0, 0.0, -0.0, -0.0, 0.0, -0.0, -0.0, -0.0, -0.0, -0.0, -0.0, -0.0, -0.0, 0.0, -0.0, 0.0, -0.0, -0.0, -0.0, -0.0, -0.0, -0.0, -0.0, -0.2, 3.89, 3.89, -0.16, -0.16, 3.7, 3.7, -0.16, -0.16, 3.68, 3.68, -0.16, -0.16, 3.85, 3.87, -0.2], "structure": {"cell_A": [[3.955, 0.0, 0.0], [0.0, 5.689, 0.0], [0.0, 0.0, 53.76]], "symbols": "Sr O O Ta O O O Ta Sr O O O O Sr Ta O O O Ta O O Sr Sr O O Ta O O O Ta Sr O O O O Sr Ta O O O Ta O O Sr Sb Mn Mn Sb Sb Mn Mn Sb Sb Mn Mn Sb Sb Mn Mn Sb", "substrate_atoms": 44, "positions_from_the_learned_potential_A": [[0.0, 4.26, 7.1], [1.98, 2.86, 6.59], [1.98, 5.66, 6.61], [1.98, 1.42, 7.71], [0.0, 1.42, 8.08], [1.97, 2.82, 9.43], [1.98, 0.03, 9.44], [1.98, 4.27, 10.67], [0.01, 1.42, 10.68], [0.0, 4.27, 10.87], [1.98, 2.84, 12.16], [1.98, 0.0, 12.16], [3.95, 1.42, 13.44], [3.95, 4.27, 13.61], [1.98, 1.42, 13.65], [1.98, 2.89, 14.86], [1.98, 5.64, 14.86], [3.95, 4.27, 16.22], [1.98, 4.27, 16.51], [1.98, 2.91, 17.78], [1.98, 5.63, 17.78], [3.95, 1.42, 17.94], [1.98, 4.27, 19.96], [0.0, 2.78, 20.13], [0.0, 0.06, 20.13], [0.0, 1.42, 21.4], [1.98, 1.42, 21.68], [3.95, 2.8, 23.04], [3.95, 0.05, 23.04], [0.0, 4.27, 24.25], [1.98, 1.42, 24.29], [1.98, 4.27, 24.47], [0.0, 2.84, 25.75], [0.0, 0.0, 25.75], [1.98, 1.42, 27.03], [1.98, 4.27, 27.21], [3.95, 1.42, 27.26], [3.95, 2.92, 28.43], [3.95, 5.66, 28.47], [1.98, 4.28, 29.84], [3.95, 4.23, 30.14], [0.0, 2.79, 31.27], [0.0, 5.61, 31.37], [1.98, 1.34, 31.41], [3.94, 1.32, 47.17], [1.96, 2.74, 45.94], [1.96, 5.59, 45.94], [3.94, 4.16, 44.71], [1.96, 1.32, 43.49], [3.94, 2.74, 42.26], [3.94, 5.59, 42.26], [1.96, 4.16, 41.04], [3.94, 1.32, 39.81], [1.96, 2.74, 38.58], [1.96, 5.59, 38.58], [3.94, 4.16, 37.36], [1.96, 1.32, 36.13], [3.94, 2.74, 34.91], [3.94, 5.59, 34.91], [1.96, 4.16, 33.68]], "relaxed_positions_A": [[0.0, 4.26, 7.1], [1.98, 2.86, 6.59], [1.98, 5.66, 6.61], [1.98, 1.42, 7.71], [0.0, 1.42, 8.08], [1.97, 2.82, 9.43], [1.98, 0.03, 9.44], [1.98, 4.27, 10.67], [0.01, 1.42, 10.68], [0.0, 4.27, 10.87], [1.98, 2.84, 12.16], [1.98, 0.0, 12.16], [3.95, 1.42, 13.44], [3.95, 4.27, 13.61], [1.98, 1.42, 13.65], [1.98, 2.89, 14.86], [1.98, 5.64, 14.86], [3.95, 4.27, 16.22], [1.98, 4.27, 16.51], [1.98, 2.91, 17.78], [1.98, 5.63, 17.78], [3.95, 1.42, 17.94], [1.98, 4.27, 19.96], [0.0, 2.78, 20.13], [0.0, 0.06, 20.13], [0.0, 1.42, 21.4], [1.98, 1.42, 21.68], [3.95, 2.8, 23.04], [3.95, 0.05, 23.04], [0.0, 4.27, 24.25], [1.98, 1.42, 24.29], [1.98, 4.27, 24.47], [0.0, 2.84, 25.75], [0.0, 0.0, 25.75], [1.98, 1.42, 27.04], [1.98, 4.27, 27.22], [3.95, 1.42, 27.24], [3.95, 2.9, 28.44], [3.95, 5.68, 28.49], [1.98, 4.28, 29.82], [3.95, 4.23, 30.15], [-0.0, 2.77, 31.26], [-0.0, 5.62, 31.36], [1.98, 1.34, 31.06], [3.95, 1.28, 47.31], [1.97, 2.7, 46.09], [1.97, 5.54, 46.09], [3.95, 4.12, 44.86], [1.97, 1.28, 43.64], [3.95, 2.7, 42.41], [3.95, 5.54, 42.41], [1.97, 4.12, 41.18], [3.95, 1.28, 39.96], [1.97, 2.7, 38.74], [1.97, 5.54, 38.74], [3.95, 4.12, 37.53], [1.97, 1.27, 36.3], [3.95, 2.75, 35.12], [3.95, 5.48, 35.11], [1.98, 4.11, 33.83]], "largest_force_eV_per_A": 0.079}, "run_times": ["structure search with the learned potential PET-MAD and D3 (60 atoms): 193 s on 16 vCPUs (AMD EPYC).", "r²SCAN+rVV10 potentials and edges of a bulk crystal in our DFT code (22 atoms): 7 s on 16 vCPUs (AMD EPYC).", "HSE06 band edges of a bulk crystal in our DFT code (22 atoms): 16 s on 60 vCPUs (Intel Xeon).", "r²SCAN+rVV10 relaxation of a slab in our DFT code, 3 runs (16 to 60 atoms): 53 to 585 s each on 16 vCPUs (Intel Xeon).", "r²SCAN+rVV10 single point of a slab in our DFT code, 3 runs (16 to 60 atoms): 47 to 274 s each on 16 vCPUs (Intel Xeon)."]}